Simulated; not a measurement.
{"formula": "KEuSiSe4", "space_group": "P2_1/m", "property": "Bader charges", "method": {"name": "r²SCAN+rVV10, with Bader's analysis of the density", "program": "our DFT code", "known_error": "In our tests on over 100 crystals, our DFT code's and VASP's mean charges of an element differed by 0.01 e in the median, and by about 0.3 e at most, in perchlorates, where our DFT code's match a calculation with all the electrons."}, "notes": ["Sites are numbered by element in the order of the structure's list, and are given only where an element's atoms differ by 0.05 e or more.", "A Bader charge is not an oxidation state: in a salt it's usually smaller, and in an alloy it also counts how the atoms share the space.", "Our own script averages the atoms' charges, and gives any maximum of the density on a bond between two like atoms of a non-metal or metalloid to those atoms.", "Electrons between the atoms, as in an electride, count as an atom's unless the density has a maximum there.", "The remaining notes are on the crystal's structure and ground state.", "r²SCAN can make the volume of a compound of divalent Eu 5% too small."], "caution": "The crystal's structure or ground state is in some doubt; see the notes after the results.", "values": {"mean_charges_e": {"K": 0.83, "Eu": 1.63, "Si": 2.22, "Se": -1.17}, "charges_of_unlike_sites_e": {"Se1": -1.27, "Se2": -1.28, "Se3": -1.07}, "mean_basin_volumes_Å3": {"K": 21.4, "Eu": 19.5, "Si": 8.0, "Se": 36.0}}, "structure": {"cell": {"a": 7.026, "b": 6.359, "c": 9.038, "beta": 107.05}, "sites": [["K", "2e", 0.2278, 0.25, 0.4372], ["Eu", "2e", 0.2583, 0.25, 0.9449], ["Si", "2e", 0.7296, 0.25, 0.8143], ["Se", "2e", 0.8983, 0.25, 0.0689], ["Se", "2e", 0.9165, 0.25, 0.6529], ["Se", "4f", 0.4934, 0.5098, 0.7656]], "relaxed_in": "r²SCAN+rVV10", "starting_structure": "a guess, made by putting other elements into another crystal's structure, and relaxing or resizing it with learned potentials"}, "ground_state": {"method": "r²SCAN+rVV10", "program": "our DFT code", "energy_above_hull_meV_per_atom": 4, "magnetic_order": "antiferromagnetic"}, "notes_on_the_results": {"notes": ["The remaining notes are on the crystal's structure and ground state.", "The crystal's relaxation began in space group P2_1 with 14 atoms in the primitive cell, and ended within 0.03 Å of the higher symmetry of space group P2_1/m.", "r²SCAN puts europium's filled 4f states too high, which often closes a gap. In that functional the crystal's electrons nearly fill whole bands, so the real one may well be a semiconductor.", "r²SCAN+rVV10 can choose the wrong magnetic order in a metal."]}, "run_times": {"this_property": ["Our DFT code, r²SCAN+rVV10 single point with Bader charges, with its SCF unconverged (28 atoms, 120 k-points, spin-polarised): 72 min on 16 vCPUs (Intel Xeon).", "Our DFT code, r²SCAN+rVV10 single point with Bader charges (28 atoms, 120 k-points, spin-polarised): 35 min on 32 vCPUs (AMD EPYC).", "Together these used 38 vCPU-hours."]}}